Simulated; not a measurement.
{"step": "CO* → C* + O*", "face": "TiN(100)", "method": "r²SCAN+rVV10 single points in two plane-wave PAW programs, our DFT code and VASP 6.6.1 (at 600 eV, mostly on its GW or hard potentials, with real-space projectors and from a rough start in RPBE), on a saddle and the minima on its two sides, as rev-vdW-DF2 made them from a learned potential's path. They share the slab of 96 atoms, the k-mesh and the smearing. Both values are without spin, so that they can be compared. rev-vdW-DF2 found no moment at the saddle, though r²SCAN may have a lower, magnetic state. The minima needn't be the lowest states of the reactants and products, and a star marks what is adsorbed. This tests the programs, and says nothing of the functional's own error.", "bonded": {"before": "C to 1 N and 2 Ti; O to 1 Ti", "top": "C to 1 N and 3 Ti; O to 1 Ti", "after": "C to 1 N and 2 Ti; O to 1 Ti"}, "top_above_the_minimum_before_it_eV": {"our DFT code": 0.899, "VASP": 0.884, "difference": "0.015 eV, 1.7% of their mean size"}, "top_above_the_minimum_after_it_eV": {"our DFT code": 0.612, "VASP": 0.615, "difference": "0.003 eV, 0.5% of their mean size"}, "run_times": ["r²SCAN+rVV10 single point on a slab in our DFT code, with a search for lower electronic states, 3 runs (98 atoms): 144 to 216 s each on 16 vCPUs (AMD EPYC, Intel Xeon)."]}